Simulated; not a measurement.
{"material": "P4₂/nmc ZrO₂(100) on Pnna SnWO₄(010)", "family": "junctions of semiconductors and insulators", "design": {"substrate": "SnWO4", "film": "ZrO2 P4_2/nmc", "fit": 1}, "method": "One abrupt interface between two stoichiometric slabs in vacuum, at 0 K, with the film strained to the substrate. Indices are on the axes of each space group's standard setting. Each crystal was relaxed beforehand in r²SCAN+rVV10 in VASP. The learned potential PET-MAD ranked its faces and endings, and with D3 chose the arrangement, and but for magnetic metals and some other magnets set the film's thinning and inner displacements and each slab's far face, which DFT holds as they are. r²SCAN+rVV10 in our DFT code (PAW, 480 eV, dipole correction) relaxed up to 6 Å on each side of the interface, and the same atoms of each slab alone, for up to three pairs of endings. The values are those of the pair with the highest work of separation less the cost of its two cuts, which is the potential's less what the bare slabs gain in DFT. Band edges are those of the unstrained bulk crystals in HSE06, plus any spin–orbit shift from r²SCAN in VASP, lined up by the atoms' potentials in each slab's middle, and followed to the interface along any field there.", "check_against_measurements": {"summary": "The valence offsets were compared with published measurements on 103 pairs, whatever face was measured, and the conduction offsets on 40, many of them derived from measured gaps. They were 0.91 and 0.93 eV off (root mean square). Half of the valence offsets were within 0.38 eV, but 19 missed by over 1 eV, and the worst by 3.9 eV. Sorted afterwards, those with a face that is said to be made neutral by a partly filled plane, or with a warning of a field, did no better than predicting no change, and those with a gap of over 6 eV were about 1.2 eV off. The work and the dipole are unchecked. About a fifth of the library was added after this comparison: most of its magnets, ordered alloys and semimetals, every crystal of over 24 atoms, and those with Pr, Nd or a noble gas.", "properties": {"valence offset": {"bar": "missed, with a mean error in a change of 0.92 eV, against a bar of 0.35 and 1.76 for predicting no change", "least_change_taken_as_resolved": "0.95 eV"}, "conduction offset": {"bar": "missed, with a mean error in a change of 0.70 eV, against a bar of 0.35 and 1.42 for predicting no change", "least_change_taken_as_resolved": "0.95 eV"}}}, "warnings": ["Nothing tests how far the two crystals would react in time, or whether this interface could be grown. Other faces, endings or oxygen contents can give very different values."], "caution": "Some of these results are doubtful; see the notes after them.", "substrate": {"formula": "SnWO4", "space_group": "Pnna", "lattice_lengths_A": [5.564, 11.667, 4.98], "face": "(010)", "cells_in_the_ending": 1, "outer_planes_before_relaxing": "Sn, O₂ at 1.2 Å, O₂ at 2.4 Å, W₂ at 2.9 Å (the cut goes through a plane of Sn₂, and leaves it partly filled, with Sn)", "on_the_relaxed_bare_face": "each element's outermost atom lies at a depth of 0.0 Å for Sn, 0.8 Å for O and 2.5 Å for W", "hse06_gap_eV": 1.78, "r2scan_rvv10_gap_without_spin_orbit_coupling_eV": 1.25, "spin_orbit_coupling_included": true, "bare_ionisation_energy_eV": 5.54, "bare_electron_affinity_eV": 3.76}, "film": {"formula": "ZrO2", "space_group": "P4_2/nmc", "lattice_lengths_A": [3.596, 3.596, 5.201], "face": "(100)", "cells_in_the_ending": 1, "outer_planes_before_relaxing": "ZrO₂, ZrO₂ at 1.8 Å", "on_the_relaxed_bare_face": "each element's outermost atom lies at a depth of 0.0 Å for O and 0.3 Å for Zr", "note": "The lattice lengths are the unstrained crystal's, and the bare levels the strained film's.", "hse06_gap_eV": 5.69, "r2scan_rvv10_gap_without_spin_orbit_coupling_eV": 4.58, "spin_orbit_coupling_included": true, "bare_ionisation_energy_eV": 6.75, "bare_electron_affinity_eV": 1.05}, "fit": "3 cells of ZrO₂(100) on 2 of SnWO₄(010), with [001] along [001], in 55.4 Å² and 195 atoms; the film is strained by +3.1% and −4.3% in the plane and −0.7% along its normal", "values": {"valence_offset_eV": -2.16, "conduction_offset_eV": 1.76, "work_of_separation_J_per_m2": 0.92, "shortest_distance_across_A": 2.05, "interface_dipole_eV": -0.95, "alignment": "straddling (type I), with the lower conduction edge in SnWO₄ and the higher valence edge in SnWO₄"}, "standard_errors": {}, "definitions": {"valence_offset_eV": "The film's valence edge less the substrate's.", "conduction_offset_eV": "The film's conduction edge less the substrate's.", "work_of_separation_J_per_m2": "The energy to part the interface into two relaxed slabs, with the film still strained.", "shortest_distance_across_A": "The shortest distance between an atom of the substrate and one of the film.", "interface_dipole_eV": "How far joining raises the film's levels against the substrate's, from where a common vacuum level puts them."}, "search": ["the learned potential PET-MAD, with D3's dispersion, relaxed 32 placings, and has a work of separation of 1.06 J/m² for this one", "SnWO₄ ends, before relaxing and in one cell of its face, in Sn, O₂ at 1.2 Å, O₂ at 2.4 Å, W₂ at 2.9 Å (the cut goes through a plane of Sn₂, and leaves it partly filled, with Sn)", "ZrO₂ ends, before relaxing and in one cell of its face, in ZrO₂, ZrO₂ at 1.8 Å"], "other_endings": [], "bonding": "shortest distance across 2.05 Å (O–Sn, the film's atom first); contacts within 1.17 times their covalent radii and 0.7 Å of both atoms' shortest: O–Sn 5.4 per nm² at 2.05–2.07 Å, Zr–O 7.2 per nm² at 2.08–2.51 Å", "structure": {"cell_A": [[4.98, 0.0, 0.0], [0.0, 11.128, 0.0], [0.0, 0.0, 56.0]], "symbols": "Sn O O O O W W O O O O Sn Sn O O O O W W O O O O Sn Sn O O O O W W O O O O Sn Sn O O O O W W O O O O Sn Sn O O O O W W O O O O Sn Sn O O O O W W O O O O Sn Sn O O O O W W O O O O Sn Sn O O O O W W O O O O Sn Zr O O Zr O O Zr O O Zr O O Zr O O Zr O O Zr O O Zr O O Zr O O Zr O O Zr O O Zr O O Zr O O Zr O O Zr O O Zr O O Zr O O Zr O O Zr O O Zr O O Zr O O Zr O O Zr O O Zr O O Zr O O Zr O O Zr O O Zr O O Zr O O Zr O O Zr O O Zr O O Zr O O", "substrate_atoms": 96, "positions_from_the_learned_potential_A": [[3.76, 3.9, 7.14], [0.46, 4.72, 8.03], [4.38, 2.09, 7.98], [2.32, 0.75, 9.12], [2.75, 3.66, 9.07], [3.7, 1.72, 9.65], [1.23, 4.56, 9.69], [4.81, 0.43, 10.23], [0.26, 3.18, 10.26], [1.99, 5.02, 11.38], [2.98, 2.25, 11.32], [3.59, 4.17, 12.55], [1.39, 1.39, 12.55], [2.98, 0.55, 13.77], [2.0, 3.33, 13.77], [4.98, 4.86, 14.91], [0.0, 2.08, 14.91], [1.24, 3.68, 15.47], [3.73, 0.89, 15.47], [2.49, 4.86, 16.02], [2.49, 2.08, 16.02], [4.49, 0.55, 17.17], [0.49, 3.33, 17.17], [3.88, 4.17, 18.38], [1.1, 1.39, 18.38], [0.49, 5.01, 19.6], [4.49, 2.23, 19.6], [2.49, 0.7, 20.74], [2.49, 3.48, 20.74], [3.73, 1.89, 21.3], [1.24, 4.67, 21.3], [0.0, 0.7, 21.86], [4.98, 3.48, 21.86], [2.0, 5.01, 23.0], [2.98, 2.23, 23.0], [3.59, 4.17, 24.22], [1.39, 1.39, 24.22], [2.96, 0.58, 25.43], [2.01, 3.4, 25.64], [4.94, 4.79, 26.97], [0.08, 1.99, 26.66], [1.32, 3.58, 27.34], [3.85, 0.72, 27.06], [2.43, 4.89, 27.86], [2.65, 2.06, 27.84], [4.59, 0.29, 28.75], [0.63, 2.86, 29.05], [1.56, 0.96, 29.26], [3.76, 9.47, 7.14], [0.46, 10.29, 8.03], [4.38, 7.65, 7.98], [2.32, 6.31, 9.12], [2.75, 9.22, 9.07], [3.7, 7.29, 9.65], [1.23, 10.12, 9.69], [4.81, 5.99, 10.23], [0.26, 8.75, 10.26], [1.99, 10.58, 11.38], [2.98, 7.81, 11.32], [3.59, 9.74, 12.55], [1.39, 6.95, 12.55], [2.98, 6.12, 13.77], [2.0, 8.9, 13.77], [4.98, 10.43, 14.91], [0.0, 7.65, 14.91], [1.24, 9.24, 15.47], [3.73, 6.46, 15.47], [2.49, 10.43, 16.02], [2.49, 7.65, 16.02], [4.49, 6.12, 17.17], [0.49, 8.9, 17.17], [3.88, 9.74, 18.38], [1.1, 6.95, 18.38], [0.49, 10.57, 19.6], [4.49, 7.79, 19.6], [2.49, 6.26, 20.74], [2.49, 9.05, 20.74], [3.73, 7.45, 21.3], [1.24, 10.23, 21.3], [0.0, 6.26, 21.86], [4.98, 9.05, 21.86], [2.0, 10.57, 23.0], [2.98, 7.79, 23.0], [3.59, 9.74, 24.22], [1.39, 6.95, 24.22], [2.97, 6.14, 25.56], [2.02, 9.0, 25.48], [4.84, 10.3, 26.48], [0.06, 7.6, 26.71], [1.17, 9.12, 27.13], [3.78, 6.31, 27.24], [2.25, 10.67, 27.84], [2.53, 7.79, 27.7], [4.21, 6.4, 29.06], [0.54, 9.04, 28.9], [1.78, 7.44, 29.68], [4.28, 6.43, 48.6], [3.2, 8.29, 48.86], [0.6, 8.28, 48.84], [1.82, 8.29, 47.23], [2.96, 6.43, 47.05], [0.5, 6.43, 47.03], [4.44, 6.44, 45.17], [3.48, 8.29, 45.19], [0.97, 8.28, 45.27], [2.0, 8.29, 43.47], [3.02, 6.43, 43.47], [0.55, 6.43, 43.47], [4.47, 6.43, 41.68], [3.46, 8.28, 41.68], [0.95, 8.28, 41.68], [2.0, 8.29, 39.9], [3.02, 6.43, 39.9], [0.55, 6.43, 39.9], [4.47, 6.43, 38.11], [3.46, 8.28, 38.11], [0.95, 8.28, 38.11], [2.0, 8.29, 36.33], [3.02, 6.43, 36.33], [0.55, 6.43, 36.33], [4.45, 6.49, 34.57], [3.34, 8.3, 34.49], [0.84, 8.32, 34.54], [1.92, 8.38, 32.79], [3.11, 6.55, 32.58], [0.71, 6.3, 32.92], [4.51, 6.1, 31.13], [2.71, 8.98, 30.66], [0.21, 8.19, 31.39], [4.28, 10.14, 48.6], [3.2, 0.87, 48.86], [0.6, 0.87, 48.84], [1.82, 0.87, 47.23], [2.96, 10.14, 47.05], [0.5, 10.14, 47.03], [4.44, 10.15, 45.17], [3.48, 0.87, 45.19], [0.97, 0.86, 45.27], [2.0, 0.87, 43.47], [3.02, 10.14, 43.47], [0.55, 10.14, 43.47], [4.47, 10.14, 41.68], [3.46, 0.86, 41.68], [0.95, 0.86, 41.68], [2.0, 0.87, 39.9], [3.02, 10.14, 39.9], [0.55, 10.14, 39.9], [4.47, 10.14, 38.11], [3.46, 0.86, 38.11], [0.95, 0.86, 38.11], [2.0, 0.87, 36.33], [3.02, 10.14, 36.33], [0.55, 10.14, 36.33], [4.47, 10.19, 34.56], [3.37, 0.85, 34.57], [0.86, 0.89, 34.54], [1.97, 0.87, 32.76], [3.21, 10.22, 32.71], [0.71, 10.17, 32.79], [4.43, 10.03, 30.98], [3.0, 1.12, 30.7], [0.55, 0.77, 31.05], [4.28, 2.73, 48.6], [3.2, 4.58, 48.86], [0.6, 4.58, 48.84], [1.82, 4.58, 47.23], [2.96, 2.72, 47.05], [0.5, 2.72, 47.03], [4.44, 2.73, 45.17], [3.48, 4.58, 45.19], [0.97, 4.57, 45.27], [2.0, 4.58, 43.47], [3.02, 2.72, 43.47], [0.55, 2.72, 43.47], [4.47, 2.72, 41.68], [3.46, 4.57, 41.68], [0.95, 4.57, 41.68], [2.0, 4.58, 39.9], [3.02, 2.72, 39.9], [0.55, 2.72, 39.9], [4.47, 2.72, 38.11], [3.46, 4.57, 38.11], [0.95, 4.57, 38.11], [2.0, 4.58, 36.33], [3.02, 2.72, 36.33], [0.55, 2.72, 36.33], [4.49, 2.74, 34.57], [3.44, 4.65, 34.46], [0.93, 4.42, 34.58], [1.98, 4.55, 32.75], [3.16, 2.65, 32.81], [0.67, 2.68, 32.74], [4.45, 2.81, 31.08], [3.25, 4.44, 31.0], [0.73, 4.52, 31.1]], "relaxed_positions_A": [[3.76, 3.9, 7.14], [0.46, 4.72, 8.03], [4.38, 2.09, 7.98], [2.32, 0.75, 9.12], [2.75, 3.66, 9.07], [3.7, 1.72, 9.65], [1.23, 4.56, 9.69], [4.81, 0.43, 10.23], [0.26, 3.18, 10.26], [1.99, 5.02, 11.38], [2.98, 2.25, 11.32], [3.59, 4.17, 12.55], [1.39, 1.39, 12.55], [2.98, 0.55, 13.77], [2.0, 3.33, 13.77], [4.98, 4.86, 14.91], [0.0, 2.08, 14.91], [1.24, 3.68, 15.47], [3.73, 0.89, 15.47], [2.49, 4.86, 16.02], [2.49, 2.08, 16.02], [4.49, 0.55, 17.17], [0.49, 3.33, 17.17], [3.88, 4.17, 18.38], [1.1, 1.39, 18.38], [0.49, 5.01, 19.6], [4.49, 2.23, 19.6], [2.49, 0.7, 20.74], [2.49, 3.48, 20.74], [3.73, 1.89, 21.3], [1.24, 4.67, 21.3], [0.0, 0.7, 21.86], [4.98, 3.48, 21.86], [2.0, 5.01, 23.0], [2.98, 2.23, 23.0], [3.59, 4.17, 24.22], [1.39, 1.39, 24.22], [2.97, 0.58, 25.41], [2.02, 3.37, 25.58], [4.93, 4.75, 26.92], [0.1, 1.95, 26.66], [1.32, 3.53, 27.29], [3.85, 0.68, 27.05], [2.42, 4.88, 27.84], [2.67, 2.05, 27.83], [4.58, 0.25, 28.76], [0.63, 2.82, 29.05], [1.55, 0.95, 29.2], [3.76, 9.47, 7.14], [0.46, 10.29, 8.03], [4.38, 7.65, 7.98], [2.32, 6.31, 9.12], [2.75, 9.22, 9.07], [3.7, 7.29, 9.65], [1.23, 10.12, 9.69], [4.81, 5.99, 10.23], [0.26, 8.75, 10.26], [1.99, 10.58, 11.38], [2.98, 7.81, 11.32], [3.59, 9.74, 12.55], [1.39, 6.95, 12.55], [2.98, 6.12, 13.77], [2.0, 8.9, 13.77], [4.98, 10.43, 14.91], [0.0, 7.65, 14.91], [1.24, 9.24, 15.47], [3.73, 6.46, 15.47], [2.49, 10.43, 16.02], [2.49, 7.65, 16.02], [4.49, 6.12, 17.17], [0.49, 8.9, 17.17], [3.88, 9.74, 18.38], [1.1, 6.95, 18.38], [0.49, 10.57, 19.6], [4.49, 7.79, 19.6], [2.49, 6.26, 20.74], [2.49, 9.05, 20.74], [3.73, 7.45, 21.3], [1.24, 10.23, 21.3], [0.0, 6.26, 21.86], [4.98, 9.05, 21.86], [2.0, 10.57, 23.0], [2.98, 7.79, 23.0], [3.59, 9.74, 24.22], [1.39, 6.95, 24.22], [2.97, 6.13, 25.52], [2.01, 8.97, 25.44], [4.84, 10.29, 26.46], [0.06, 7.58, 26.68], [1.15, 9.05, 27.09], [3.75, 6.23, 27.22], [2.25, 10.66, 27.82], [2.53, 7.78, 27.7], [4.24, 6.42, 29.04], [0.56, 9.02, 28.92], [1.81, 7.41, 29.62], [4.31, 6.42, 48.54], [3.23, 8.27, 48.81], [0.63, 8.27, 48.78], [1.85, 8.27, 47.18], [2.99, 6.42, 46.99], [0.53, 6.41, 46.97], [4.47, 6.43, 45.11], [3.51, 8.28, 45.14], [1.0, 8.26, 45.22], [2.03, 8.27, 43.41], [3.04, 6.42, 43.41], [0.57, 6.42, 43.41], [4.5, 6.41, 41.63], [3.49, 8.27, 41.63], [0.98, 8.26, 41.63], [2.03, 8.27, 39.84], [3.04, 6.42, 39.84], [0.57, 6.42, 39.84], [4.5, 6.41, 38.06], [3.49, 8.27, 38.06], [0.98, 8.26, 38.06], [2.03, 8.27, 36.27], [3.04, 6.42, 36.27], [0.57, 6.42, 36.27], [4.48, 6.47, 34.49], [3.39, 8.3, 34.44], [0.88, 8.3, 34.49], [1.97, 8.37, 32.73], [3.17, 6.52, 32.57], [0.76, 6.28, 32.87], [4.54, 6.09, 31.07], [2.73, 8.95, 30.63], [0.23, 8.17, 31.38], [4.31, 10.13, 48.54], [3.23, 0.86, 48.81], [0.63, 0.85, 48.78], [1.85, 0.85, 47.18], [2.99, 10.13, 46.99], [0.53, 10.12, 46.97], [4.47, 10.14, 45.11], [3.51, 0.86, 45.14], [1.0, 0.85, 45.22], [2.03, 0.85, 43.41], [3.04, 10.13, 43.41], [0.57, 10.13, 43.41], [4.5, 10.12, 41.63], [3.49, 0.85, 41.63], [0.98, 0.84, 41.63], [2.03, 0.85, 39.84], [3.04, 10.13, 39.84], [0.57, 10.13, 39.84], [4.5, 10.12, 38.06], [3.49, 0.85, 38.06], [0.98, 0.84, 38.06], [2.03, 0.85, 36.27], [3.04, 10.13, 36.27], [0.57, 10.13, 36.27], [4.52, 10.18, 34.47], [3.42, 0.83, 34.54], [0.91, 0.88, 34.48], [2.01, 0.85, 32.67], [3.26, 10.23, 32.65], [0.77, 10.15, 32.73], [4.48, 9.97, 30.84], [2.99, 1.17, 30.65], [0.57, 0.73, 31.01], [4.31, 2.71, 48.54], [3.23, 4.56, 48.81], [0.63, 4.56, 48.78], [1.85, 4.56, 47.18], [2.99, 2.71, 46.99], [0.53, 2.7, 46.97], [4.47, 2.72, 45.11], [3.51, 4.57, 45.14], [1.0, 4.56, 45.22], [2.03, 4.56, 43.41], [3.04, 2.71, 43.41], [0.57, 2.71, 43.41], [4.5, 2.71, 41.63], [3.49, 4.56, 41.63], [0.98, 4.55, 41.63], [2.03, 4.56, 39.84], [3.04, 2.71, 39.84], [0.57, 2.71, 39.84], [4.5, 2.71, 38.06], [3.49, 4.56, 38.06], [0.98, 4.55, 38.06], [2.03, 4.56, 36.27], [3.04, 2.71, 36.27], [0.57, 2.71, 36.27], [4.52, 2.71, 34.5], [3.47, 4.63, 34.43], [0.97, 4.4, 34.53], [2.02, 4.52, 32.69], [3.18, 2.63, 32.78], [0.7, 2.66, 32.67], [4.48, 2.8, 30.99], [3.29, 4.42, 30.97], [0.76, 4.52, 31.04]], "largest_force_eV_per_A": 0.045}, "notes_on_the_results": {"warnings": ["SnWO₄'s bare levels, and so the dipole, are those of its partly filled plane, and may be far from a real surface's. So may the line-up, where the crystals hardly bond.", "The joined cell has next to no gap in r²SCAN, so the offsets depend on how the states there are filled.", "The crystals have begun to react or mix, and the values include that. These atoms have lost at least half of their shortest bonds to their own crystal, and are bonded to the other: 1 O of SnWO₄ (from Sn to Zr)."]}, "run_times": ["structure search with the learned potential PET-MAD and D3 (195 atoms): 557 s on 16 vCPUs (AMD EPYC).", "r²SCAN+rVV10 potentials and edges of a bulk crystal in our DFT code, 2 runs (6 to 24 atoms): 4 to 9 s each on 16 vCPUs (AMD EPYC).", "HSE06 band edges of a bulk crystal in our DFT code (24 atoms): 11 s on 60 vCPUs (AMD EPYC).", "HSE06 band edges of a bulk crystal in our DFT code (6 atoms): 6 s on 16 vCPUs (AMD EPYC).", "r²SCAN+rVV10 relaxation of a slab in our DFT code, 3 runs (96 to 195 atoms): 81 to 1,435 s each on 16 vCPUs (AMD EPYC, Intel Xeon).", "r²SCAN+rVV10 single point of a slab in our DFT code, 3 runs (96 to 195 atoms): 39 to 178 s each on 16 vCPUs (AMD EPYC, Intel Xeon)."]}